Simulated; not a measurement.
{"material": "P6₃/mmc BN(0001) on P-3m1 Ge₂Sb₂Te₅(0001)", "family": "junctions of semiconductors and insulators", "design": {"substrate": "Ge2Sb2Te5", "film": "BN", "fit": 1}, "method": "One abrupt interface between two stoichiometric slabs in vacuum, at 0 K, with the film strained to the substrate. Indices are on the axes of each space group's standard setting. Each crystal was relaxed beforehand in r²SCAN+rVV10 in VASP. The learned potential PET-MAD ranked its faces and endings, and with D3 chose the arrangement, and but for magnetic metals and some other magnets set the film's thinning and inner displacements and each slab's far face, which DFT holds as they are. r²SCAN+rVV10 in our DFT code (PAW, 480 eV, dipole correction) relaxed up to 6 Å on each side of the interface, and the same atoms of each slab alone, for up to three pairs of endings. The values are those of the pair with the highest work of separation less the cost of its two cuts, which is the potential's less what the bare slabs gain in DFT. Band edges are those of the unstrained bulk crystals in HSE06, plus any spin–orbit shift from r²SCAN in VASP, lined up by the atoms' potentials in each slab's middle, and followed to the interface along any field there.", "check_against_measurements": {"summary": "The valence offsets were compared with published measurements on 103 pairs, whatever face was measured, and the conduction offsets on 40, many of them derived from measured gaps. They were 0.91 and 0.93 eV off (root mean square). Half of the valence offsets were within 0.38 eV, but 19 missed by over 1 eV, and the worst by 3.9 eV. Sorted afterwards, those with a face that is said to be made neutral by a partly filled plane, or with a warning of a field, did no better than predicting no change, and those with a gap of over 6 eV were about 1.2 eV off. The work and the dipole are unchecked. About a fifth of the library was added after this comparison: most of its magnets, ordered alloys and semimetals, every crystal of over 24 atoms, and those with Pr, Nd or a noble gas.", "properties": {"valence offset": {"bar": "missed, with a mean error in a change of 0.92 eV, against a bar of 0.35 and 1.76 for predicting no change", "least_change_taken_as_resolved": "0.95 eV"}, "conduction offset": {"bar": "missed, with a mean error in a change of 0.70 eV, against a bar of 0.35 and 1.42 for predicting no change", "least_change_taken_as_resolved": "0.95 eV"}}}, "warnings": ["Spin–orbit coupling may close or invert Ge₂Sb₂Te₅'s gap, which these edges don't allow for, so they may be out by a few tenths of an eV.", "Ge₂Sb₂Te₅ is a small ordered cell, which stands for a crystal whose mixed atoms are usually disordered. Its gap and band edges may differ from a random one's by a few tenths of an eV.", "Nothing tests how far the two crystals would react in time, or whether this interface could be grown. Other faces, endings or oxygen contents can give very different values."], "substrate": {"formula": "Ge2Sb2Te5", "space_group": "P-3m1", "lattice_lengths_A": [4.243, 4.243, 17.33], "face": "(0001)", "cells_in_the_ending": 1, "outer_planes_before_relaxing": "Te, Sb at 1.7 Å", "on_the_relaxed_bare_face": "each element's outermost atom lies at a depth of 0.0 Å for Te, 1.7 Å for Sb and 5.4 Å for Ge", "hse06_gap_eV": 0.33, "r2scan_rvv10_gap_without_spin_orbit_coupling_eV": 0.37, "spin_orbit_coupling_included": true, "bare_ionisation_energy_eV": 4.68, "bare_electron_affinity_eV": 4.35}, "film": {"formula": "BN", "space_group": "P6_3/mmc", "lattice_lengths_A": [2.502, 2.502, 6.471], "face": "(0001)", "cells_in_the_ending": 1, "outer_planes_before_relaxing": "BN, BN at 3.2 Å", "on_the_relaxed_bare_face": "each element's outermost atom lies at a depth of 0.0 Å for N and 0.0 Å for B", "note": "The lattice lengths are the unstrained crystal's, and the bare levels the strained film's.", "hse06_gap_eV": 5.52, "r2scan_rvv10_gap_without_spin_orbit_coupling_eV": 4.72, "spin_orbit_coupling_included": false, "bare_ionisation_energy_eV": 6.36, "bare_electron_affinity_eV": 0.84}, "fit": "3 cells of BN(0001) on 1 of Ge₂Sb₂Te₅(0001), with [01-10] along [11-20], in 15.6 Å² and 54 atoms; the film is strained by −2.1% and −2.1% in the plane and −1.3% along its normal", "values": {"valence_offset_eV": -1.91, "conduction_offset_eV": 3.27, "work_of_separation_J_per_m2": 0.29, "shortest_distance_across_A": 3.66, "interface_dipole_eV": -0.24, "alignment": "straddling (type I), with the lower conduction edge in Ge₂Sb₂Te₅ and the higher valence edge in Ge₂Sb₂Te₅"}, "standard_errors": {}, "definitions": {"valence_offset_eV": "The film's valence edge less the substrate's.", "conduction_offset_eV": "The film's conduction edge less the substrate's.", "work_of_separation_J_per_m2": "The energy to part the interface into two relaxed slabs, with the film still strained.", "shortest_distance_across_A": "The shortest distance between an atom of the substrate and one of the film.", "interface_dipole_eV": "How far joining raises the film's levels against the substrate's, from where a common vacuum level puts them."}, "search": ["the learned potential PET-MAD, with D3's dispersion, relaxed 32 placings, and has a work of separation of 0.32 J/m² for this one", "Ge₂Sb₂Te₅ ends, before relaxing and in one cell of its face, in Te, Sb at 1.7 Å", "BN ends, before relaxing and in one cell of its face, in BN, BN at 3.2 Å"], "other_endings": [], "bonding": "shortest distance across 3.66 Å (B–Te, the film's atom first); contacts within 1.17 times their covalent radii and 0.7 Å of both atoms' shortest: none", "structure": {"cell_A": [[4.243, 0.0, 0.0], [-2.122, 3.675, 0.0], [0.0, 0.0, 64.8]], "symbols": "Te Sb Te Ge Te Ge Te Sb Te Te Sb Te Ge Te Ge Te Sb Te B N B N B N B N B N B N B N B N B N B N B N B N B N B N B N B N B N B N", "substrate_atoms": 18, "positions_from_the_learned_potential_A": [[2.12, 1.23, 6.72], [0.01, 0.0, 8.42], [0.0, 2.45, 10.44], [2.12, 1.22, 12.1], [0.0, 0.0, 13.82], [0.0, 2.45, 15.54], [2.12, 1.22, 17.19], [0.0, 0.0, 19.22], [0.0, 2.45, 20.93], [2.12, 1.22, 24.04], [0.0, 0.0, 25.74], [0.0, 2.45, 27.77], [2.12, 1.22, 29.43], [0.0, 0.0, 31.15], [0.0, 2.45, 32.87], [2.12, 1.23, 34.52], [4.24, 0.0, 36.54], [-0.0, 2.45, 38.24], [1.8, 0.07, 58.08], [1.09, 1.3, 58.08], [1.08, 1.28, 54.8], [1.79, 0.06, 54.8], [1.79, 0.07, 51.51], [1.08, 1.3, 51.51], [1.08, 1.3, 48.31], [1.79, 0.07, 48.31], [1.78, 0.05, 45.02], [1.07, 1.27, 45.02], [1.08, 1.25, 41.72], [1.78, 0.02, 41.73], [-0.33, 1.3, 58.08], [-1.03, 2.52, 58.08], [-1.04, 2.51, 54.8], [-0.33, 1.28, 54.8], [-0.33, 1.3, 51.51], [-1.04, 2.52, 51.51], [-1.04, 2.52, 48.31], [-0.33, 1.3, 48.31], [-0.35, 1.27, 45.02], [-1.05, 2.5, 45.03], [-1.04, 2.47, 41.72], [-0.34, 1.25, 41.73], [1.8, 2.52, 58.08], [3.21, 0.07, 58.08], [3.2, 0.06, 54.8], [1.79, 2.51, 54.8], [1.79, 2.52, 51.51], [3.21, 0.07, 51.51], [3.21, 0.07, 48.31], [1.79, 2.52, 48.31], [1.78, 2.5, 45.02], [3.19, 0.05, 45.02], [3.2, 0.02, 41.72], [1.78, 2.47, 41.7]], "relaxed_positions_A": [[2.12, 1.23, 6.72], [0.01, 0.0, 8.42], [0.0, 2.45, 10.44], [2.12, 1.22, 12.1], [0.0, 0.0, 13.82], [0.0, 2.45, 15.54], [2.12, 1.22, 17.19], [0.0, 0.0, 19.22], [0.0, 2.45, 20.93], [2.12, 1.22, 24.04], [0.0, 0.0, 25.74], [0.0, 2.45, 27.77], [2.12, 1.22, 29.43], [0.0, 0.0, 31.15], [0.0, 2.45, 32.87], [2.14, 1.21, 34.54], [4.23, 0.01, 36.54], [0.02, 2.44, 38.25], [1.79, 0.06, 58.05], [1.08, 1.28, 58.05], [1.07, 1.27, 54.77], [1.78, 0.04, 54.77], [1.78, 0.06, 51.48], [1.08, 1.28, 51.48], [1.08, 1.28, 48.28], [1.78, 0.06, 48.28], [1.78, 0.05, 45.02], [1.07, 1.27, 45.02], [1.08, 1.25, 41.74], [1.78, 0.02, 41.75], [-0.33, 1.28, 58.05], [-1.04, 2.51, 58.05], [-1.05, 2.49, 54.77], [-0.34, 1.27, 54.77], [-0.34, 1.28, 51.48], [-1.05, 2.51, 51.48], [-1.05, 2.51, 48.28], [-0.34, 1.28, 48.28], [-0.34, 1.27, 45.02], [-1.05, 2.5, 45.02], [-1.05, 2.47, 41.74], [-0.34, 1.25, 41.75], [1.79, 2.51, 58.05], [3.2, 0.06, 58.05], [3.2, 0.04, 54.77], [1.78, 2.49, 54.77], [1.78, 2.51, 51.48], [3.2, 0.06, 51.48], [3.2, 0.06, 48.28], [1.78, 2.51, 48.28], [1.78, 2.5, 45.02], [3.19, 0.05, 45.02], [3.2, 0.02, 41.74], [1.78, 2.47, 41.73]], "largest_force_eV_per_A": 0.026}, "run_times": ["structure search with the learned potential PET-MAD and D3 (54 atoms): 102 s on 16 vCPUs (Intel Xeon).", "r²SCAN+rVV10 potentials and edges of a bulk crystal in our DFT code, 2 runs (4 to 9 atoms): 3 to 9 s each on 16 vCPUs (AMD EPYC).", "HSE06 band edges of a bulk crystal in our DFT code, 2 runs (4 to 9 atoms): 4 to 17 s each on 16 vCPUs (AMD EPYC).", "r²SCAN+rVV10 relaxation of a slab in our DFT code, 3 runs (18 to 54 atoms): 20 to 72 s each on 16 vCPUs (AMD EPYC).", "r²SCAN+rVV10 single point of a slab in our DFT code, 3 runs (18 to 54 atoms): 10 to 71 s each on 16 vCPUs (AMD EPYC)."]}